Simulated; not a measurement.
{"material": "Fm-3m HfO₂(111) on I4/mcm RbN₃(100)", "family": "junctions of semiconductors and insulators", "design": {"substrate": "RbN3", "film": "HfO2 Fm-3m", "fit": 1}, "method": "One abrupt interface between two stoichiometric slabs in vacuum, at 0 K, with the film strained to the substrate. Indices are on the axes of each space group's standard setting. Each crystal was relaxed beforehand in r²SCAN+rVV10 in VASP. The learned potential PET-MAD ranked its faces and endings, and with D3 chose the arrangement, and but for magnetic metals and some other magnets set the film's thinning and inner displacements and each slab's far face, which DFT holds as they are. r²SCAN+rVV10 in our DFT code (PAW, 480 eV, dipole correction) relaxed up to 6 Å on each side of the interface, and the same atoms of each slab alone, for up to three pairs of endings. The values are those of the pair with the highest work of separation less the cost of its two cuts, which is the potential's less what the bare slabs gain in DFT. Band edges are those of the unstrained bulk crystals in HSE06, plus any spin–orbit shift from r²SCAN in VASP, lined up by the atoms' potentials in each slab's middle, and followed to the interface along any field there.", "check_against_measurements": {"summary": "The valence offsets were compared with published measurements on 103 pairs, whatever face was measured, and the conduction offsets on 40, many of them derived from measured gaps. They were 0.91 and 0.93 eV off (root mean square). Half of the valence offsets were within 0.38 eV, but 19 missed by over 1 eV, and the worst by 3.9 eV. Sorted afterwards, those with a face that is said to be made neutral by a partly filled plane, or with a warning of a field, did no better than predicting no change, and those with a gap of over 6 eV were about 1.2 eV off. The work and the dipole are unchecked. About a fifth of the library was added after this comparison: most of its magnets, ordered alloys and semimetals, every crystal of over 24 atoms, and those with Pr, Nd or a noble gas.", "properties": {"valence offset": {"bar": "missed, with a mean error in a change of 0.92 eV, against a bar of 0.35 and 1.76 for predicting no change", "least_change_taken_as_resolved": "0.95 eV"}, "conduction offset": {"bar": "missed, with a mean error in a change of 0.70 eV, against a bar of 0.35 and 1.42 for predicting no change", "least_change_taken_as_resolved": "0.95 eV"}}}, "known_limit": "Our DFT code often warns that a k-mesh, which is shifted off Γ, lacks the crystal's symmetry. For 107 bulk crystals with that warning, the HSE06 gaps were within 0.1 eV of VASP's. Its effect on the slabs is untested.", "warnings": ["Nothing tests how far the two crystals would react in time, or whether this interface could be grown. Other faces, endings or oxygen contents can give very different values."], "caution": "Some of these results are doubtful; see the notes after them.", "substrate": {"formula": "RbN3", "space_group": "I4/mcm", "lattice_lengths_A": [6.255, 6.255, 7.357], "face": "(100)", "cells_in_the_ending": 1, "outer_planes_before_relaxing": "N₂, Rb₂N₂ at 0.8 Å, N₂ at 1.7 Å", "on_the_relaxed_bare_face": "each element's outermost atom lies at a depth of 0.0 Å for N and 0.8 Å for Rb", "hse06_gap_eV": 5.56, "r2scan_rvv10_gap_without_spin_orbit_coupling_eV": 4.67, "spin_orbit_coupling_included": true, "bare_ionisation_energy_eV": 6.04, "bare_electron_affinity_eV": 0.49}, "film": {"formula": "HfO2", "space_group": "Fm-3m", "lattice_lengths_A": [5.038, 5.038, 5.038], "face": "(111)", "cells_in_the_ending": 1, "outer_planes_before_relaxing": "O, Hf at 0.7 Å, O at 1.5 Å, O at 2.9 Å", "on_the_relaxed_bare_face": "each element's outermost atom lies at a depth of 0.0 Å for O and 0.9 Å for Hf", "note": "The lattice lengths are the unstrained crystal's, and the bare levels the strained film's.", "hse06_gap_eV": 5.43, "r2scan_rvv10_gap_without_spin_orbit_coupling_eV": 4.29, "spin_orbit_coupling_included": true, "bare_ionisation_energy_eV": 7.69, "bare_electron_affinity_eV": 2.26}, "fit": "4 cells of HfO₂(111) on 1 of RbN₃(100), with [1-21] along [010], in 46.0 Å² and 132 atoms; the film is strained by +3.3% and +1.4% in the plane and −2.5% along its normal", "values": {"valence_offset_eV": 0.18, "conduction_offset_eV": 0.05, "work_of_separation_J_per_m2": 0.71, "shortest_distance_across_A": 2.3, "interface_dipole_eV": 1.83, "alignment": "between types I and II, as the two conduction edges are nearly level"}, "standard_errors": {}, "definitions": {"valence_offset_eV": "The film's valence edge less the substrate's.", "conduction_offset_eV": "The film's conduction edge less the substrate's.", "work_of_separation_J_per_m2": "The energy to part the interface into two relaxed slabs, with the film still strained.", "shortest_distance_across_A": "The shortest distance between an atom of the substrate and one of the film.", "interface_dipole_eV": "How far joining raises the film's levels against the substrate's, from where a common vacuum level puts them."}, "search": ["the learned potential PET-MAD, with D3's dispersion, relaxed 32 placings, and has a work of separation of 0.75 J/m² for this one", "RbN₃ ends, before relaxing and in one cell of its face, in N₂, Rb₂N₂ at 0.8 Å, N₂ at 1.7 Å", "HfO₂ ends, before relaxing and in one cell of its face, in O, Hf at 0.7 Å, O at 1.5 Å, O at 2.9 Å"], "other_endings": [], "bonding": "shortest distance across 2.30 Å (Hf–N, the film's atom first); contacts within 1.17 times their covalent radii and 0.7 Å of both atoms' shortest: Hf–N 4.3 per nm² at 2.30 Å, O–Rb 10.9 per nm² at 2.85–3.31 Å", "structure": {"cell_A": [[6.255, 0.0, 0.0], [0.0, 7.357, 0.0], [0.0, 0.0, 51.2]], "symbols": "N N Rb Rb N N N N N N Rb Rb N N N N N N Rb Rb N N N N N N Rb Rb N N N N N N Rb Rb N N N N N N Rb Rb N N N N O Hf O O Hf O O Hf O O Hf O O Hf O O Hf O O Hf O O Hf O O Hf O O Hf O O Hf O O Hf O O Hf O O Hf O O Hf O O Hf O O Hf O O Hf O O Hf O O Hf O O Hf O O Hf O O Hf O O Hf O O Hf O O Hf O O Hf O O Hf O", "substrate_atoms": 48, "positions_from_the_learned_potential_A": [[0.95, 7.33, 6.87], [5.3, 3.66, 6.88], [3.14, 5.51, 7.61], [3.12, 1.83, 7.6], [0.04, 7.35, 7.6], [6.22, 3.66, 7.6], [5.37, 0.0, 8.34], [0.9, 3.67, 8.33], [3.94, 3.67, 9.89], [2.31, 7.34, 9.89], [0.0, 1.84, 10.68], [6.25, 5.51, 10.68], [3.12, 3.67, 10.73], [3.14, 7.35, 10.73], [2.29, 3.68, 11.56], [3.96, 0.0, 11.56], [0.84, 0.0, 13.02], [5.42, 3.68, 13.02], [3.13, 5.52, 13.85], [3.13, 1.84, 13.85], [0.0, 0.0, 13.85], [0.0, 3.68, 13.85], [5.42, 7.36, 14.69], [0.84, 3.68, 14.69], [3.96, 3.68, 16.14], [2.29, 0.0, 16.14], [0.0, 1.84, 16.98], [0.0, 5.52, 16.98], [3.13, 3.68, 16.98], [3.13, 0.0, 16.98], [2.29, 3.68, 17.82], [3.96, 0.0, 17.82], [0.81, 7.36, 19.33], [5.44, 3.68, 19.31], [3.12, 5.51, 20.11], [3.1, 1.81, 20.13], [6.23, 0.03, 20.15], [0.01, 3.72, 20.14], [5.39, 0.06, 20.98], [0.84, 3.77, 20.97], [4.07, 3.66, 22.31], [2.18, 7.19, 22.54], [0.18, 1.95, 23.22], [5.93, 5.69, 23.36], [3.59, 3.1, 23.21], [2.71, 6.64, 23.43], [3.09, 2.51, 24.09], [3.25, 6.05, 24.28], [5.32, 5.85, 44.33], [3.29, 5.85, 43.58], [4.29, 0.33, 42.88], [3.28, 5.85, 41.48], [4.32, 0.33, 40.78], [5.36, 5.85, 40.09], [4.35, 0.34, 38.61], [5.39, 5.86, 37.92], [3.3, 5.85, 37.24], [5.39, 5.85, 35.78], [3.3, 5.86, 35.09], [4.34, 0.34, 34.4], [3.3, 5.85, 32.94], [4.34, 0.34, 32.25], [5.38, 5.85, 31.56], [4.51, 0.28, 30.03], [5.48, 5.84, 29.41], [3.11, 5.81, 28.7], [5.18, 6.18, 27.36], [3.38, 5.67, 26.53], [4.97, 0.74, 25.36], [5.32, 2.18, 44.33], [3.29, 2.17, 43.58], [4.29, 4.01, 42.88], [3.28, 2.17, 41.48], [4.32, 4.01, 40.78], [5.36, 2.17, 40.09], [4.35, 4.01, 38.61], [5.39, 2.18, 37.92], [3.3, 2.18, 37.24], [5.39, 2.18, 35.78], [3.3, 2.18, 35.09], [4.34, 4.02, 34.4], [3.3, 2.18, 32.94], [4.34, 4.02, 32.25], [5.38, 2.18, 31.56], [4.48, 4.03, 30.02], [5.39, 2.14, 29.43], [3.23, 2.11, 28.91], [5.29, 2.2, 27.38], [3.54, 2.05, 26.27], [4.8, 4.13, 25.66], [2.19, 0.34, 44.33], [0.16, 0.33, 43.58], [1.16, 2.17, 42.88], [0.15, 0.33, 41.48], [1.19, 2.17, 40.78], [2.24, 0.34, 40.09], [1.22, 2.18, 38.61], [2.26, 0.34, 37.92], [0.17, 0.34, 37.24], [2.26, 0.34, 35.78], [0.17, 0.34, 35.09], [1.21, 2.18, 34.4], [0.18, 0.34, 32.94], [1.22, 2.18, 32.25], [2.25, 0.34, 31.56], [1.12, 2.26, 30.15], [2.35, 0.28, 29.39], [0.45, 0.39, 28.6], [2.67, 0.32, 26.95], [0.29, 0.33, 26.56], [1.16, 2.15, 25.88], [2.19, 4.02, 44.33], [0.16, 4.01, 43.58], [1.16, 5.85, 42.88], [0.15, 4.01, 41.48], [1.19, 5.85, 40.78], [2.24, 4.01, 40.09], [1.22, 5.85, 38.61], [2.26, 4.02, 37.92], [0.17, 4.02, 37.24], [2.26, 4.01, 35.78], [0.17, 4.02, 35.09], [1.21, 5.85, 34.4], [0.18, 4.01, 32.94], [1.22, 5.86, 32.25], [2.25, 4.02, 31.56], [1.15, 5.87, 30.17], [2.32, 3.92, 29.39], [0.36, 4.12, 28.55], [2.62, 3.86, 27.12], [0.33, 3.89, 26.56], [1.12, 5.77, 25.97]], "relaxed_positions_A": [[0.95, 7.33, 6.87], [5.3, 3.66, 6.88], [3.14, 5.51, 7.61], [3.12, 1.83, 7.6], [0.04, 7.35, 7.6], [6.22, 3.66, 7.6], [5.37, 0.0, 8.34], [0.9, 3.67, 8.33], [3.94, 3.67, 9.89], [2.31, 7.34, 9.89], [0.0, 1.84, 10.68], [6.25, 5.51, 10.68], [3.12, 3.67, 10.73], [3.14, 7.35, 10.73], [2.29, 3.68, 11.56], [3.96, 0.0, 11.56], [0.84, 0.0, 13.02], [5.42, 3.68, 13.02], [3.13, 5.52, 13.85], [3.13, 1.84, 13.85], [0.0, 0.0, 13.85], [0.0, 3.68, 13.85], [5.42, 7.36, 14.69], [0.84, 3.68, 14.69], [3.96, 3.68, 16.14], [2.29, 0.0, 16.14], [0.0, 1.84, 16.98], [0.0, 5.52, 16.98], [3.13, 3.68, 16.98], [3.13, 0.0, 16.98], [2.29, 3.68, 17.82], [3.96, 0.0, 17.82], [0.8, 7.35, 19.31], [5.44, 3.67, 19.29], [3.13, 5.51, 20.11], [3.09, 1.81, 20.12], [6.22, 0.02, 20.14], [0.01, 3.73, 20.13], [5.39, 0.06, 20.97], [0.83, 3.78, 20.97], [4.05, 3.65, 22.28], [2.2, 7.22, 22.49], [0.15, 1.93, 23.22], [5.94, 5.66, 23.35], [3.57, 3.11, 23.2], [2.71, 6.66, 23.38], [3.07, 2.54, 24.09], [3.23, 6.06, 24.24], [5.33, 5.85, 44.31], [3.3, 5.85, 43.56], [4.3, 0.33, 42.86], [3.29, 5.85, 41.46], [4.33, 0.33, 40.75], [5.38, 5.85, 40.06], [4.36, 0.33, 38.59], [5.4, 5.85, 37.9], [3.31, 5.85, 37.21], [5.4, 5.85, 35.75], [3.31, 5.85, 35.06], [4.35, 0.33, 34.38], [3.32, 5.85, 32.91], [4.36, 0.34, 32.23], [5.39, 5.85, 31.54], [4.51, 0.29, 30.01], [5.49, 5.84, 29.38], [3.13, 5.79, 28.69], [5.19, 6.19, 27.35], [3.39, 5.67, 26.5], [4.95, 0.73, 25.36], [5.33, 2.17, 44.31], [3.3, 2.17, 43.56], [4.3, 4.01, 42.86], [3.29, 2.17, 41.46], [4.33, 4.01, 40.75], [5.38, 2.17, 40.06], [4.36, 4.01, 38.59], [5.4, 2.17, 37.9], [3.31, 2.17, 37.21], [5.4, 2.17, 35.75], [3.31, 2.17, 35.06], [4.35, 4.01, 34.38], [3.32, 2.17, 32.91], [4.36, 4.01, 32.23], [5.39, 2.17, 31.54], [4.48, 4.02, 30.0], [5.41, 2.14, 29.41], [3.24, 2.11, 28.85], [5.3, 2.22, 27.36], [3.54, 2.04, 26.29], [4.82, 4.17, 25.64], [2.21, 0.33, 44.31], [0.18, 0.33, 43.56], [1.18, 2.17, 42.86], [0.17, 0.33, 41.46], [1.21, 2.17, 40.75], [2.25, 0.33, 40.06], [1.23, 2.17, 38.59], [2.27, 0.34, 37.9], [0.18, 0.33, 37.21], [2.27, 0.33, 35.75], [0.19, 0.34, 35.06], [1.22, 2.17, 34.38], [0.19, 0.33, 32.91], [1.23, 2.17, 32.23], [2.27, 0.33, 31.54], [1.14, 2.25, 30.12], [2.36, 0.28, 29.35], [0.45, 0.39, 28.59], [2.66, 0.3, 26.97], [0.29, 0.31, 26.55], [1.18, 2.13, 25.87], [2.21, 4.01, 44.31], [0.18, 4.01, 43.56], [1.18, 5.85, 42.86], [0.17, 4.01, 41.46], [1.21, 5.85, 40.75], [2.25, 4.01, 40.06], [1.23, 5.85, 38.59], [2.27, 4.01, 37.9], [0.18, 4.01, 37.21], [2.27, 4.01, 35.75], [0.19, 4.01, 35.06], [1.22, 5.85, 34.38], [0.19, 4.01, 32.91], [1.23, 5.85, 32.23], [2.27, 4.01, 31.54], [1.17, 5.87, 30.14], [2.34, 3.93, 29.37], [0.36, 4.12, 28.54], [2.62, 3.87, 27.09], [0.34, 3.88, 26.55], [1.13, 5.77, 25.96]], "largest_force_eV_per_A": 0.06}, "notes_on_the_results": {"warnings": ["The joined cell has rearranged, moving an atom of N in RbN₃ by 1.5 Å, and another search could end elsewhere."]}, "run_times": ["structure search with the learned potential PET-MAD and D3 (132 atoms): 522 s on 16 vCPUs (Intel Xeon).", "r²SCAN+rVV10 potentials and edges of a bulk crystal in our DFT code, 2 runs (3 to 8 atoms): 7 s each on 16 vCPUs (AMD EPYC, Intel Xeon).", "HSE06 band edges of a bulk crystal in our DFT code, 2 runs (3 to 8 atoms): 7 to 8 s each on 16 vCPUs (AMD EPYC, Intel Xeon).", "r²SCAN+rVV10 relaxation of a slab in our DFT code, 3 runs (48 to 132 atoms): 50 to 468 s each on 16 vCPUs (AMD EPYC, Intel Xeon).", "r²SCAN+rVV10 single point of a slab in our DFT code, 3 runs (48 to 132 atoms): 35 to 244 s each on 16 vCPUs (Intel Xeon)."]}